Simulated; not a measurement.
{"material": "Fm-3m Fe₃Si(110) on P-4m2 AlGaAs₂(100) [zincblende (110)]", "family": "metals on semiconductors and insulators", "design": {"substrate": "AlGaAs2", "film": "Fe3Si", "fit": 1}, "method": "One abrupt interface between two stoichiometric slabs in vacuum, at 0 K, with the film strained to the substrate. Indices are on the axes of each space group's standard setting. Each crystal was relaxed beforehand in r²SCAN+rVV10 in VASP. The learned potential PET-MAD ranked its faces and endings, and with D3 chose the arrangement, and but for magnetic metals and some other magnets set the film's thinning and inner displacements and each slab's far face, which DFT holds as they are. r²SCAN+rVV10 in our DFT code (PAW, 480 eV, dipole correction) relaxed up to 6 Å on each side of the interface, and the same atoms of each slab alone, for up to three pairs of endings. The values are those of the pair with the highest work of separation less the cost of its two cuts, which is the potential's less what the bare slabs gain in DFT. Band edges are those of the unstrained bulk crystals in HSE06, plus any spin–orbit shift from r²SCAN in VASP, lined up by the atoms' potentials in each slab's middle, and followed to the interface along any field there.", "check_against_measurements": {"summary": "The barriers were compared with published measurements on 249 pairs, whatever face was measured and with a pair's two barriers related by its measured gap, and were 0.45 eV off for electrons and 0.53 for holes (root mean square), with the largest misses on wide gaps. Their differences between two substrates under one metal beat predicting none, though for electrons only narrowly without the gaps of over 5 eV, but those between two metals on one substrate didn't: they were 0.44 eV off against 0.38, though 70% of those measured at 0.2 eV or more had the right sign. The works were compared with those of 62 pairs, mostly from liquid drops on ceramics or glass and then raised by 28% (the median by which the solid metals' calculated surface energies exceed their liquids' measured surface tensions), and were 0.76 J/m² too high on average, most of all on nitrides, SiC and diamond, and their differences were worse than predicting none (1.04 against 0.54 J/m²). The dipole is unchecked. Where two metals' barriers were calculated to differ by 0.65 eV or more, the measured difference was typically a third of that, so a ranking of metals is the calculation's, and may not hold in real contacts. The 25 electron barriers that were calculated at 0.6 eV or less, with 1.5 eV or more for holes, were 0.5 eV too low on average. About a fifth of the library was added after this comparison: most of its magnets, ordered alloys and semimetals, every crystal of over 24 atoms, and those with Pr, Nd or a noble gas. Eleven electron barriers with those metals, seven of them Cr's, were then 0.77 eV off, or 0.43 without Cr on BN, which was 2.2 eV too low. Three more were stopped unfinished.", "properties": {"electron barrier": {"bar": "missed, with an error in a change of substrate of 0.63 eV, against a bar of 0.40 and 1.31 for predicting no change", "least_change_taken_as_resolved": "0.65 eV"}, "hole barrier": {"bar": "missed, with an error in a change of substrate of 0.80 eV, against a bar of 0.40 and 1.71 for predicting no change", "least_change_taken_as_resolved": "0.8 eV"}}, "failed": {"a barrier's change between two metals on one substrate": "an error of 0.44 eV, against a bar of 0.40 and 0.38 for predicting no change", "work of separation": "an error in a change of 1.04 J/m², against a bar of 0.45 and 0.54 for predicting no change"}}, "known_limit": "Against measurements of liquid metals on crystals with a gap, this method's works of separation did worse than predicting no change. They are those of ideal, clean faces, and can be many times the measured ones, above all on diamond, SiC and nitrides.", "warnings": ["r²SCAN often makes a magnetic metal's moments too large, as it may Fe₃Si's.", "Under this face, AlGaAs₂'s ordered cell has planes with unlike shares of Ga and Al, where a random alloy's are alike. So its bare levels and the values belong to this ordering and ending, and needn't be the alloy's.", "AlGaAs₂ is a small ordered cell, which stands for a crystal whose mixed atoms are usually disordered. Its gap and band edges may differ from a random one's by a few tenths of an eV.", "Nothing tests how far the two crystals would react in time, or whether this interface could be grown. Other faces, endings or oxygen contents can give very different values."], "substrate": {"formula": "AlGaAs2", "space_group": "P-4m2", "lattice_lengths_A": [3.996, 3.996, 5.672], "face": "(100)", "cells_in_the_ending": 1, "outer_planes_before_relaxing": "AlAs, GaAs at 2.0 Å", "on_the_relaxed_bare_face": "each element's outermost atom lies at a depth of 0.0 Å for As, 0.7 Å for Al and 2.2 Å for Ga", "hse06_gap_eV": 1.75, "r2scan_rvv10_gap_without_spin_orbit_coupling_eV": 1.46, "spin_orbit_coupling_included": true, "bare_ionisation_energy_eV": 5.42, "bare_electron_affinity_eV": 3.67}, "film": {"formula": "Fe3Si", "space_group": "Fm-3m", "lattice_lengths_A": [5.609, 5.609, 5.609], "face": "(110)", "cells_in_the_ending": 1, "outer_planes_before_relaxing": "Fe₃Si, Fe₃Si at 2.0 Å", "on_the_relaxed_bare_face": "each element's outermost atom lies at a depth of 0.0 Å for Fe and 0.1 Å for Si", "note": "The lattice lengths are the unstrained crystal's, and the bare levels the strained film's.", "bare_work_function_eV": 4.8}, "fit": "1 cell of Fe₃Si(110) on 1 of AlGaAs₂(100), with [1-10] along [010], in 22.7 Å² and 48 atoms; the film is strained by +1.1% and +0.8% in the plane and −1.0% along its normal", "values": {"electron_barrier_eV": 0.5, "hole_barrier_eV": 1.25, "work_of_separation_J_per_m2": 2.36, "shortest_distance_across_A": 2.4, "interface_dipole_eV": 0.63}, "standard_errors": {}, "definitions": {"electron_barrier_eV": "The substrate's conduction edge less the Fermi level.", "hole_barrier_eV": "The Fermi level less the substrate's valence edge.", "work_of_separation_J_per_m2": "The energy to part the interface into two relaxed slabs, with the film still strained.", "shortest_distance_across_A": "The shortest distance between an atom of the substrate and one of the film.", "interface_dipole_eV": "How far joining raises the film's levels against the substrate's, from where a common vacuum level puts them."}, "search": ["the learned potential PET-MAD, with D3's dispersion, relaxed 32 placings of 2 pairs of endings, and has a work of separation of 2.57 J/m² for this one", "AlGaAs₂ ends, before relaxing and in one cell of its face, in AlAs, GaAs at 2.0 Å", "Fe₃Si ends, before relaxing and in one cell of its face, in Fe₃Si, Fe₃Si at 2.0 Å", "AlGaAs₂'s indices are on its ordered cell's axes, and its (100) is the (110) face of its parent zincblende", "the potential has no spin, and was given Cr in place of Fe", "in the search, magnetic Fe₃Si kept its bulk's structure throughout"], "other_endings": ["in the same DFT with AlGaAs₂ ending in GaAs, AlAs at 2.0 Å, which ranks 0.18 J/m² behind: electron barrier 0.46 eV, hole barrier 1.29 eV, dipole +0.59 eV and work of separation 2.18 J/m², with a bare ionisation energy of 5.51 eV for AlGaAs₂ and Fe–As nearest across (its joined cell's furthest atom, of Ga, moved 0.21 Å)"], "bonding": "shortest distance across 2.40 Å (Fe–As, the film's atom first); contacts within 1.17 times their covalent radii and 0.7 Å of both atoms' shortest: Fe–As 17.6 per nm² at 2.40–2.85 Å, Si–Al 4.4 per nm² at 2.48 Å, Fe–Al 13.2 per nm² at 2.61–2.79 Å", "magnetism": ["bulk Fe₃Si is ferromagnetic, with 2.1 to 2.6 µB on Fe and 6.5 µB for each formula unit, which came lowest from 10 collinear starts in VASP's r²SCAN before it was relaxed, by 89 meV for each magnetic atom; longer and non-collinear orders weren't tried, and the real crystal's may differ", "in our DFT code's spheres, which differ from VASP's, its magnetic atoms nearest the interface have 2.4 to 2.8 µB on Fe, against 2.8 µB on Fe at the bare face; inside the slab they have 2.2 to 2.7 µB on Fe", "with spins started as in the bulk, the joined cell has 42.1 µB, and its parts 43.1"], "moments_of_the_structures_atoms_bohr_magnetons": [0.0, 0.0, 0.0, 0.0, 0.0, 0.0, 0.0, 0.0, 0.0, 0.0, -0.0, 0.0, 0.0, 0.0, 0.0, 0.0, 0.0, 0.0, 0.0, 0.0, 0.01, 0.01, -0.0, 0.03, 2.83, 2.69, 2.68, -0.11, 2.65, 2.16, 2.15, -0.09, 2.66, 2.18, 2.21, -0.09, 2.65, 2.23, 2.23, -0.09, 2.72, 2.04, 1.98, -0.08, 2.82, 2.5, 2.4, -0.05], "structure": {"cell_A": [[3.996, 0.0, 0.0], [0.0, 5.672, 0.0], [0.0, 0.0, 48.0]], "symbols": "Ga As Al As Ga As Al As Ga As Al As Ga As Al As Ga As Al As Ga As Al As Fe Fe Fe Si Fe Fe Fe Si Fe Fe Fe Si Fe Fe Fe Si Fe Fe Fe Si Fe Fe Fe Si", "substrate_atoms": 24, "positions_from_the_learned_potential_A": [[3.99, 5.25, 7.64], [1.99, 4.08, 6.95], [2.0, 2.85, 9.08], [3.99, 1.43, 9.2], [0.0, 5.65, 11.2], [2.0, 4.22, 11.16], [2.0, 2.84, 13.18], [0.0, 1.42, 13.18], [0.0, 0.0, 15.18], [2.0, 4.25, 15.18], [2.0, 2.84, 17.17], [0.0, 1.42, 17.17], [0.0, 0.0, 19.17], [2.0, 4.25, 19.17], [2.0, 2.84, 21.17], [0.0, 1.42, 21.17], [0.0, 0.0, 23.17], [2.0, 4.25, 23.17], [2.0, 2.84, 25.14], [3.99, 1.44, 25.18], [0.01, 5.67, 27.14], [2.01, 4.26, 27.15], [1.91, 2.92, 29.16], [3.9, 1.28, 29.26], [0.26, 4.2, 41.05], [2.26, 2.78, 41.05], [2.26, 5.61, 41.05], [0.26, 1.36, 41.05], [2.26, 1.36, 39.09], [0.26, 5.61, 39.09], [0.26, 2.78, 39.09], [2.26, 4.2, 39.09], [0.26, 4.2, 37.12], [2.26, 2.78, 37.12], [2.26, 5.61, 37.12], [0.26, 1.36, 37.12], [2.26, 1.36, 35.16], [0.26, 5.61, 35.16], [0.26, 2.78, 35.16], [2.26, 4.2, 35.16], [0.26, 4.2, 33.2], [2.26, 2.78, 33.2], [2.26, 5.61, 33.2], [0.26, 1.36, 33.2], [2.26, 1.36, 31.24], [0.26, 5.61, 31.24], [0.26, 2.78, 31.24], [2.26, 4.2, 31.24]], "relaxed_positions_A": [[3.99, 5.25, 7.64], [1.99, 4.08, 6.95], [2.0, 2.85, 9.08], [3.99, 1.43, 9.2], [0.0, 5.65, 11.2], [2.0, 4.22, 11.16], [2.0, 2.84, 13.18], [0.0, 1.42, 13.18], [0.0, 0.0, 15.18], [2.0, 4.25, 15.18], [2.0, 2.84, 17.17], [0.0, 1.42, 17.17], [0.0, 0.0, 19.17], [2.0, 4.25, 19.17], [2.0, 2.84, 21.17], [0.0, 1.42, 21.17], [0.0, 0.0, 23.17], [2.0, 4.25, 23.17], [2.0, 2.84, 25.17], [4.0, 1.43, 25.16], [0.02, 5.66, 27.13], [2.01, 4.25, 27.18], [2.01, 2.99, 29.26], [4.0, 1.27, 29.24], [0.13, 4.15, 41.08], [2.13, 2.73, 41.08], [2.13, 5.57, 41.08], [0.13, 1.31, 41.08], [2.13, 1.31, 39.12], [0.13, 5.57, 39.12], [0.13, 2.73, 39.12], [2.13, 4.15, 39.12], [0.13, 4.15, 37.16], [2.13, 2.73, 37.16], [2.13, 5.57, 37.16], [0.13, 1.31, 37.16], [2.12, 1.32, 35.21], [0.12, 5.57, 35.18], [0.12, 2.73, 35.18], [2.12, 4.14, 35.16], [0.1, 4.14, 33.22], [2.1, 2.68, 33.21], [2.1, 5.62, 33.23], [0.1, 1.31, 33.18], [2.07, 1.25, 31.2], [0.08, 5.45, 31.11], [0.09, 2.83, 31.12], [2.08, 4.17, 31.44]], "largest_force_eV_per_A": 0.055}, "run_times": ["structure search with the learned potential PET-MAD and D3 (48 atoms): 85 s on 16 vCPUs (Intel Xeon).", "r²SCAN+rVV10 potentials and edges of a bulk crystal in our DFT code (4 atoms): 7 s on 16 vCPUs (Intel Xeon).", "HSE06 band edges of a bulk crystal in our DFT code (4 atoms): 9 s on 16 vCPUs (AMD EPYC).", "r²SCAN+rVV10 relaxation of a slab in our DFT code, 5 runs (24 to 48 atoms): 21 to 630 s each on 16 vCPUs (AMD EPYC).", "r²SCAN+rVV10 single point of a slab in our DFT code, 5 runs (24 to 48 atoms): 34 to 335 s each on 16 vCPUs (AMD EPYC, Intel Xeon)."]}